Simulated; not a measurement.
{"material": "Fm-3m YN(100) on P6₃/mmc BaNiO₃(11-20)", "family": "junctions of semiconductors and insulators", "design": {"substrate": "BaNiO3", "film": "YN", "fit": 1}, "method": "One abrupt interface between two stoichiometric slabs in vacuum, at 0 K, with the film strained to the substrate. Indices are on the axes of each space group's standard setting. Each crystal was relaxed beforehand in r²SCAN+rVV10 in VASP. The learned potential PET-MAD ranked its faces and endings, and with D3 chose the arrangement, and but for magnetic metals and some other magnets set the film's thinning and inner displacements and each slab's far face, which DFT holds as they are. r²SCAN+rVV10 in our DFT code (PAW, 480 eV, dipole correction) relaxed up to 6 Å on each side of the interface, and the same atoms of each slab alone, for up to three pairs of endings. The values are those of the pair with the highest work of separation less the cost of its two cuts, which is the potential's less what the bare slabs gain in DFT. Band edges are those of the unstrained bulk crystals in HSE06, plus any spin–orbit shift from r²SCAN in VASP, lined up by the atoms' potentials in each slab's middle, and followed to the interface along any field there.", "check_against_measurements": {"summary": "The valence offsets were compared with published measurements on 103 pairs, whatever face was measured, and the conduction offsets on 40, many of them derived from measured gaps. They were 0.91 and 0.93 eV off (root mean square). Half of the valence offsets were within 0.38 eV, but 19 missed by over 1 eV, and the worst by 3.9 eV. Sorted afterwards, those with a face that is said to be made neutral by a partly filled plane, or with a warning of a field, did no better than predicting no change, and those with a gap of over 6 eV were about 1.2 eV off. The work and the dipole are unchecked. About a fifth of the library was added after this comparison: most of its magnets, ordered alloys and semimetals, every crystal of over 24 atoms, and those with Pr, Nd or a noble gas.", "properties": {"valence offset": {"bar": "missed, with a mean error in a change of 0.92 eV, against a bar of 0.35 and 1.76 for predicting no change", "least_change_taken_as_resolved": "0.95 eV"}, "conduction offset": {"bar": "missed, with a mean error in a change of 0.70 eV, against a bar of 0.35 and 1.42 for predicting no change", "least_change_taken_as_resolved": "0.95 eV"}}}, "known_limit": "Our DFT code often warns that a k-mesh, which is shifted off Γ, lacks the crystal's symmetry. For 107 bulk crystals with that warning, the HSE06 gaps were within 0.1 eV of VASP's. Its effect on the slabs is untested.", "warnings": ["Nothing tests how far the two crystals would react in time, or whether this interface could be grown. Other faces, endings or oxygen contents can give very different values."], "caution": "Some of these results are doubtful; see the notes after them.", "substrate": {"formula": "BaNiO3", "space_group": "P6_3/mmc", "lattice_lengths_A": [5.616, 5.616, 4.764], "face": "(11-20)", "cells_in_the_ending": 1, "outer_planes_before_relaxing": "O₂, Ba₂Ni₂O₂ at 1.2 Å, O₂ at 2.5 Å, O₂ at 2.8 Å", "on_the_relaxed_bare_face": "each element's outermost atom lies at a depth of 0.0 Å for O, 1.2 Å for Ni and 1.2 Å for Ba", "hse06_gap_eV": 3.2, "r2scan_rvv10_gap_without_spin_orbit_coupling_eV": 1.62, "spin_orbit_coupling_included": true, "bare_ionisation_energy_eV": 7.12, "bare_electron_affinity_eV": 3.93}, "film": {"formula": "YN", "space_group": "Fm-3m", "lattice_lengths_A": [4.887, 4.887, 4.887], "face": "(100)", "cells_in_the_ending": 1, "outer_planes_before_relaxing": "YN, YN at 2.4 Å", "on_the_relaxed_bare_face": "each element's outermost atom lies at a depth of 0.0 Å for Y and 0.0 Å for N", "note": "The lattice lengths are the unstrained crystal's, and the bare levels the strained film's.", "hse06_gap_eV": 1.06, "r2scan_rvv10_gap_without_spin_orbit_coupling_eV": 0.55, "spin_orbit_coupling_included": true, "bare_ionisation_energy_eV": 3.78, "bare_electron_affinity_eV": 2.71}, "fit": "4 cells of YN(100) on 1 of BaNiO₃(11-20), with [001] along [0001], in 46.3 Å² and 160 atoms; the film is strained by −0.5% and −2.5% in the plane and +0.9% along its normal", "values": {"valence_offset_eV": 2.51, "conduction_offset_eV": 0.38, "work_of_separation_J_per_m2": 1.11, "shortest_distance_across_A": 2.27, "interface_dipole_eV": -0.83, "alignment": "staggered (type II), with the lower conduction edge in BaNiO₃ and the higher valence edge in YN"}, "standard_errors": {"valence_offset_eV": 0.2, "conduction_offset_eV": 0.2, "interface_dipole_eV": 0.2}, "definitions": {"valence_offset_eV": "The film's valence edge less the substrate's.", "conduction_offset_eV": "The film's conduction edge less the substrate's.", "work_of_separation_J_per_m2": "The energy to part the interface into two relaxed slabs, with the film still strained.", "shortest_distance_across_A": "The shortest distance between an atom of the substrate and one of the film.", "interface_dipole_eV": "How far joining raises the film's levels against the substrate's, from where a common vacuum level puts them.", "standard_errors": "Rough allowances for tied endings, a field in a slab, charge in r²SCAN's bands or a semimetal's gap on the k-mesh. They aren't statistical, and leave out the method's own error."}, "search": ["the learned potential PET-MAD, with D3's dispersion, relaxed 32 placings, and has a work of separation of 1.55 J/m² for this one", "BaNiO₃ ends, before relaxing and in one cell of its face, in O₂, Ba₂Ni₂O₂ at 1.2 Å, O₂ at 2.5 Å, O₂ at 2.8 Å", "YN ends, before relaxing and in one cell of its face, in YN, YN at 2.4 Å"], "other_endings": [], "bonding": "shortest distance across 2.27 Å (Y–O, the film's atom first); contacts within 1.17 times their covalent radii and 0.7 Å of both atoms' shortest: Y–O 4.3 per nm² at 2.27 Å", "structure": {"cell_A": [[4.764, 0.0, 0.0], [0.0, 9.726, 0.0], [0.0, 0.0, 60.48]], "symbols": "O O Ba Ba Ni Ni O O O O O O Ba Ba Ni Ni O O O O O O Ba Ba Ni Ni O O O O O O Ba Ba Ni Ni O O O O O O Ba Ba Ni Ni O O O O O O Ba Ba Ni Ni O O O O O O Ba Ba Ni Ni O O O O O O Ba Ba Ni Ni O O O O Y N Y N Y N Y N Y N Y N Y N Y N Y N Y N Y N Y N Y N Y N Y N Y N Y N Y N Y N Y N Y N Y N Y N Y N Y N Y N Y N Y N Y N Y N Y N Y N Y N Y N Y N Y N Y N Y N Y N Y N", "substrate_atoms": 80, "positions_from_the_learned_potential_A": [[1.18, 9.01, 6.98], [3.56, 0.71, 6.98], [1.19, 6.75, 8.22], [3.56, 2.98, 8.23], [2.37, 0.0, 8.16], [4.75, 0.0, 8.16], [3.56, 8.26, 8.2], [1.18, 1.46, 8.2], [3.56, 0.74, 9.45], [1.18, 8.98, 9.46], [1.19, 4.15, 9.56], [3.57, 5.58, 9.56], [1.18, 1.58, 10.97], [3.57, 8.14, 10.97], [2.38, 4.86, 10.83], [0.0, 4.86, 10.83], [3.57, 3.42, 10.85], [1.19, 6.31, 10.85], [3.57, 5.57, 12.08], [1.19, 4.16, 12.08], [1.19, 9.01, 12.51], [3.57, 0.72, 12.51], [1.19, 6.48, 13.76], [3.57, 3.24, 13.76], [2.38, 0.0, 13.76], [0.0, 0.0, 13.76], [3.57, 8.28, 13.76], [1.19, 1.44, 13.76], [3.57, 0.72, 15.01], [1.19, 9.01, 15.01], [1.19, 4.14, 15.32], [3.57, 5.58, 15.32], [1.19, 1.62, 16.57], [3.57, 8.11, 16.57], [2.38, 4.86, 16.57], [0.0, 4.86, 16.57], [3.57, 3.42, 16.57], [1.19, 6.31, 16.57], [3.57, 5.58, 17.82], [1.19, 4.14, 17.82], [1.19, 9.01, 18.13], [3.57, 0.72, 18.13], [1.19, 6.48, 19.38], [3.57, 3.24, 19.38], [2.38, 0.0, 19.38], [0.0, 0.0, 19.38], [3.57, 8.28, 19.38], [1.19, 1.44, 19.38], [3.57, 0.72, 20.62], [1.19, 9.01, 20.62], [1.19, 4.14, 20.93], [3.57, 5.58, 20.93], [1.19, 1.62, 22.18], [3.57, 8.11, 22.18], [2.38, 4.86, 22.18], [0.0, 4.86, 22.18], [3.57, 3.42, 22.18], [1.19, 6.31, 22.18], [3.57, 5.58, 23.43], [1.19, 4.14, 23.43], [1.23, 9.01, 23.84], [3.61, 0.71, 23.84], [1.19, 6.46, 24.95], [3.58, 3.27, 24.95], [2.42, 9.73, 25.08], [0.04, 9.73, 25.08], [3.61, 8.28, 25.06], [1.23, 1.45, 25.06], [3.61, 0.72, 26.37], [1.23, 9.0, 26.37], [1.18, 4.15, 26.58], [3.57, 5.57, 26.58], [1.21, 1.78, 27.65], [3.6, 7.94, 27.65], [2.37, 4.86, 27.84], [4.75, 4.86, 27.84], [3.56, 3.4, 27.82], [1.18, 6.32, 27.82], [3.56, 5.64, 29.05], [1.18, 4.09, 29.05], [1.2, 6.07, 53.5], [3.58, 6.07, 53.45], [3.58, 6.07, 51.09], [1.2, 6.07, 51.11], [1.2, 6.07, 48.62], [1.2, 8.5, 48.62], [3.58, 6.07, 46.16], [1.2, 6.07, 46.16], [1.2, 6.07, 43.7], [1.2, 3.64, 43.7], [3.58, 6.07, 41.23], [1.2, 6.07, 41.23], [1.2, 6.07, 38.77], [1.2, 8.5, 38.77], [3.58, 6.07, 36.3], [1.2, 6.07, 36.3], [1.2, 6.04, 33.82], [1.2, 3.63, 33.92], [3.58, 6.02, 31.22], [1.2, 6.12, 31.56], [1.2, 1.2, 53.5], [3.58, 1.21, 53.45], [3.58, 1.21, 51.09], [1.2, 1.21, 51.11], [1.2, 1.21, 48.62], [1.2, 3.64, 48.62], [3.58, 1.21, 46.16], [1.2, 1.21, 46.16], [1.2, 1.21, 43.7], [1.2, 8.5, 43.7], [3.58, 1.21, 41.23], [1.2, 1.21, 41.23], [1.2, 1.21, 38.77], [1.2, 3.64, 38.77], [3.58, 1.21, 36.3], [1.2, 1.21, 36.3], [1.2, 1.24, 33.8], [1.2, 8.53, 33.82], [3.58, 1.24, 31.43], [1.2, 1.2, 31.4], [3.58, 8.5, 53.5], [1.2, 8.5, 53.45], [1.2, 8.5, 51.09], [3.58, 8.5, 51.11], [3.58, 8.5, 48.62], [3.58, 1.21, 48.62], [1.2, 8.5, 46.16], [3.58, 8.5, 46.16], [3.58, 8.5, 43.7], [3.58, 6.07, 43.7], [1.2, 8.5, 41.23], [3.58, 8.5, 41.23], [3.58, 8.5, 38.77], [3.58, 1.21, 38.77], [1.2, 8.5, 36.3], [3.58, 8.5, 36.3], [3.58, 8.47, 33.8], [3.58, 6.09, 33.92], [1.2, 8.46, 31.43], [3.58, 8.51, 31.4], [3.58, 3.64, 53.5], [1.2, 3.64, 53.45], [1.2, 3.64, 51.09], [3.58, 3.64, 51.11], [3.58, 3.64, 48.62], [3.58, 6.07, 48.62], [1.2, 3.64, 46.16], [3.58, 3.64, 46.16], [3.58, 3.64, 43.7], [3.58, 1.21, 43.7], [1.2, 3.64, 41.23], [3.58, 3.64, 41.23], [3.58, 3.64, 38.77], [3.58, 6.07, 38.77], [1.2, 3.64, 36.3], [3.58, 3.64, 36.3], [3.58, 3.67, 33.82], [3.58, 1.19, 33.82], [1.2, 3.69, 31.22], [3.58, 3.59, 31.56]], "relaxed_positions_A": [[1.18, 9.01, 6.98], [3.56, 0.71, 6.98], [1.19, 6.75, 8.22], [3.56, 2.98, 8.23], [2.37, 0.0, 8.16], [4.75, 0.0, 8.16], [3.56, 8.26, 8.2], [1.18, 1.46, 8.2], [3.56, 0.74, 9.45], [1.18, 8.98, 9.46], [1.19, 4.15, 9.56], [3.57, 5.58, 9.56], [1.18, 1.58, 10.97], [3.57, 8.14, 10.97], [2.38, 4.86, 10.83], [0.0, 4.86, 10.83], [3.57, 3.42, 10.85], [1.19, 6.31, 10.85], [3.57, 5.57, 12.08], [1.19, 4.16, 12.08], [1.19, 9.01, 12.51], [3.57, 0.72, 12.51], [1.19, 6.48, 13.76], [3.57, 3.24, 13.76], [2.38, 0.0, 13.76], [0.0, 0.0, 13.76], [3.57, 8.28, 13.76], [1.19, 1.44, 13.76], [3.57, 0.72, 15.01], [1.19, 9.01, 15.01], [1.19, 4.14, 15.32], [3.57, 5.58, 15.32], [1.19, 1.62, 16.57], [3.57, 8.11, 16.57], [2.38, 4.86, 16.57], [0.0, 4.86, 16.57], [3.57, 3.42, 16.57], [1.19, 6.31, 16.57], [3.57, 5.58, 17.82], [1.19, 4.14, 17.82], [1.19, 9.01, 18.13], [3.57, 0.72, 18.13], [1.19, 6.48, 19.38], [3.57, 3.24, 19.38], [2.38, 0.0, 19.38], [0.0, 0.0, 19.38], [3.57, 8.28, 19.38], [1.19, 1.44, 19.38], [3.57, 0.72, 20.62], [1.19, 9.01, 20.62], [1.19, 4.14, 20.93], [3.57, 5.58, 20.93], [1.19, 1.62, 22.18], [3.57, 8.11, 22.18], [2.38, 4.86, 22.18], [0.0, 4.86, 22.18], [3.57, 3.42, 22.18], [1.19, 6.31, 22.18], [3.57, 5.58, 23.43], [1.19, 4.14, 23.43], [1.23, 9.01, 23.82], [3.61, 0.71, 23.82], [1.2, 6.47, 24.97], [3.58, 3.26, 24.97], [2.42, 9.73, 25.07], [0.04, 9.73, 25.07], [3.61, 8.28, 25.05], [1.23, 1.44, 25.05], [3.61, 0.72, 26.35], [1.23, 9.01, 26.35], [1.18, 4.14, 26.52], [3.56, 5.59, 26.52], [1.2, 1.78, 27.72], [3.59, 7.94, 27.72], [2.37, 4.86, 27.78], [4.75, 4.86, 27.78], [3.56, 3.41, 27.75], [1.18, 6.31, 27.75], [3.56, 5.62, 28.97], [1.18, 4.1, 28.97], [1.2, 6.07, 53.41], [3.58, 6.07, 53.36], [3.58, 6.07, 51.0], [1.2, 6.07, 51.02], [1.2, 6.07, 48.53], [1.2, 8.5, 48.53], [3.58, 6.07, 46.07], [1.2, 6.07, 46.07], [1.2, 6.07, 43.61], [1.2, 3.64, 43.61], [3.58, 6.07, 41.14], [1.2, 6.07, 41.14], [1.2, 6.07, 38.68], [1.2, 8.5, 38.68], [3.58, 6.07, 36.21], [1.2, 6.07, 36.21], [1.2, 6.05, 33.75], [1.2, 3.63, 33.8], [3.58, 6.03, 31.2], [1.2, 6.12, 31.47], [1.2, 1.21, 53.41], [3.58, 1.21, 53.36], [3.58, 1.21, 51.0], [1.2, 1.21, 51.02], [1.2, 1.21, 48.53], [1.2, 3.64, 48.53], [3.58, 1.21, 46.07], [1.2, 1.21, 46.07], [1.2, 1.21, 43.61], [1.2, 8.5, 43.61], [3.58, 1.21, 41.14], [1.2, 1.21, 41.14], [1.2, 1.21, 38.68], [1.2, 3.64, 38.68], [3.58, 1.21, 36.21], [1.2, 1.21, 36.21], [1.2, 1.24, 33.74], [1.2, 8.53, 33.71], [3.58, 1.23, 31.36], [1.2, 1.21, 31.25], [3.58, 8.5, 53.41], [1.2, 8.5, 53.36], [1.2, 8.5, 51.0], [3.58, 8.5, 51.02], [3.58, 8.5, 48.53], [3.58, 1.21, 48.53], [1.2, 8.5, 46.07], [3.58, 8.5, 46.07], [3.58, 8.5, 43.61], [3.58, 6.07, 43.61], [1.2, 8.5, 41.14], [3.58, 8.5, 41.14], [3.58, 8.5, 38.68], [3.58, 1.21, 38.68], [1.2, 8.5, 36.21], [3.58, 8.5, 36.21], [3.58, 8.48, 33.74], [3.58, 6.08, 33.8], [1.2, 8.48, 31.36], [3.58, 8.5, 31.25], [3.58, 3.64, 53.41], [1.2, 3.64, 53.36], [1.2, 3.64, 51.0], [3.58, 3.64, 51.02], [3.58, 3.64, 48.53], [3.58, 6.07, 48.53], [1.2, 3.64, 46.07], [3.58, 3.64, 46.07], [3.58, 3.64, 43.61], [3.58, 1.21, 43.61], [1.2, 3.64, 41.14], [3.58, 3.64, 41.14], [3.58, 3.64, 38.68], [3.58, 6.07, 38.68], [1.2, 3.64, 36.21], [3.58, 3.64, 36.21], [3.58, 3.66, 33.75], [3.58, 1.19, 33.71], [1.2, 3.68, 31.2], [3.58, 3.6, 31.47]], "largest_force_eV_per_A": 0.039}, "notes_on_the_results": {"warnings": ["Alone, the slab of BaNiO₃ has states deep in its gap, as a face that isn't fully reconstructed does. Its bare levels, the dipole and the work may therefore be far from a real surface's, and so may the line-up where the crystals hardly bond.", "In r²SCAN's narrower gaps the two crystals' bands overlap, so charge that passes between them may make the offsets too small."]}, "run_times": ["structure search with the learned potential PET-MAD and D3 (160 atoms): 192 s on 16 vCPUs (AMD EPYC).", "r²SCAN+rVV10 potentials and edges of a bulk crystal in our DFT code, 2 runs (2 to 10 atoms): 4 to 5 s each on 16 vCPUs (AMD EPYC).", "HSE06 band edges of a bulk crystal in our DFT code, 2 runs (2 to 10 atoms): 5 to 9 s each on 16 vCPUs (AMD EPYC).", "r²SCAN+rVV10 relaxation of a slab in our DFT code, 3 runs (80 to 160 atoms): 27 to 926 s each on 16 vCPUs (AMD EPYC, Intel Xeon).", "r²SCAN+rVV10 single point of a slab in our DFT code, 3 runs (80 to 160 atoms): 35 to 402 s each on 16 vCPUs (AMD EPYC, Intel Xeon)."]}